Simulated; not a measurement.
{"capacitor": "A film of monoclinic (P2₁/c) HfO₂ (001), 8 cation planes thick, at the polar bulk's lattice, between RuAl(110) electrodes", "model": "It's a periodic stack at 0 K, which starts as one domain with abrupt, coherent interfaces, though the search may move their outermost anions. One slab of the electrode joins the film's top to the next image's bottom, which shorts the capacitor. The cell's area is 78.5 Å², each plane has 6 of the film's cations, and the electrodes are strained onto it. Below, the bulk is a crystal that is held at the film's lattice in the plane, and relaxed across it. Unless a change is named, the film starts stoichiometric, with each face ending in half of a plane of O, one for each outermost cation. Its twofold axis lies in the plane, along the polar bulk's long axis, and is listed first. Polarisation is counted from the cubic fluorite's, with every O kept between its two planes of cations.", "method": "Plane-wave PAW DFT in VASP 6.6.1 at 520 eV, with 2 irreducible k-points, Gaussian smearing of 0.15 eV and no spin. For each face the learned potential PET-MAD proposed structures, from a basin-hopping search of the registry and the outermost atoms' places, at one orientation of the electrode. Where it found several low ones, they were ranked by three DFT steps each, in a film of 6 cation planes whose middle was held as in the bulk. The whole stack's atoms and its third cell vector were then relaxed in r²SCAN+rVV10, with PET-MAD proposing the steps. Every other method is a single point on that structure. A barrier is the distance from the Fermi level to the film's band edge, extrapolated to its outermost cations along the straight line of the electrostatic potential at its middle's atoms, whose slope is the field. In a polar (001) fluorite that line is fitted with a tail from each face, which falls to 31% a plane, so its field is the one that the middle would have without the faces' distortions. r²SCAN+rVV10's edges are those of a crystal that repeats the film's middle, on a Γ-centred mesh and without spin–orbit coupling. Each other method's edges are those, moved by its difference from r²SCAN+rVV10 in the bulk. r²SCAN+rVV10, PBEsol, LDA and RPBE, whose gaps are too small, are each self-consistent in the whole stack, as is TASK, whose gap is wider. The values with HSE06's edges keep r²SCAN+rVV10's potential and Fermi level in the stack. The polarisation is the Berry phase of the crystal that repeats the middle, and the displacement field adds the electrons' response to the film's field, by PBEsol's optical permittivity. A layer's offset is null where it lacks a fifth or more of the bulk's anions. A contact is a pair within 1.2 times the sum of its covalent radii, and isn't a bond where anions lie between two metals.", "known_errors": "These ideal interfaces miss our marks against measured ones, which are rough, oxidised and full of defects. Our 52 barriers with HSE06's edges are a mean of 0.6 eV (28%) off, counting three that we couldn't calculate as wholly wrong, and their changes between electrodes 0.47 eV (94%), with 71% of signs right. In GaN the Fermi level always came out too near the valence band, by up to 1.2 eV. In our own tests, HSE06 in the whole stack differed from its edges alone by a mean of 0.15 eV, and by up to 0.7 (25%). An electrode twice as thick moved two stacks' barriers by up to 0.07 eV (3%), and Quantum ESPRESSO matched VASP's PBEsol barriers to a mean of 0.01 eV (under 1%). These energies have no measured values to be checked against. Faces of nearly the same energy can have very different barriers, and the search can miss a lower one. Between HfO₂, Hf₀.₅Zr₀.₅O₂ and ZrO₂ on one electrode, beyond the usual shift between those films, 30% of the barriers differed by over 0.25 eV (14% of their mean), and the worst by 2.5 eV, which can reverse the change on switching. So such a difference may come from the face that was found, and not from the film or electrode.", "numerical_checks": "The relaxation took 9 DFT points, and left a largest force of 0.021 eV/Å. A single point with spin ended with moments of up to 0.75 µB, on Ru, and an energy 0.039 eV a cell lower. A finer k-mesh moves PBEsol's barriers by up to 0.005 eV (0.1% of its gap), and the voltage across the film from 0.049 to 0.041 V (by 16%). Spin moves r²SCAN+rVV10's barriers by up to 0.004 eV (0.1% of its gap), and the voltage across the film from 0.063 to 0.061 V (by 3%).", "the_film's_bulk": {"lattice": "held at the film's in the plane", "atoms_in_its_cell": 12, "that_cell's_r²SCAN+rVV10_edges_A": [5.221, 5.012, 5.23], "angles_deg": [98.7, 90.0, 90.0], "gaps_eV": {"r²SCAN+rVV10": 4.65, "PBEsol": 4.08, "LDA": 4.0, "RPBE": 4.26, "TASK": 5.51, "HSE06": 5.78}, "the_polar_phase's_r²SCAN+rVV10_polarisation_across_the_film_uC_per_cm2": 54.8, "its_PBEsol_optical_permittivity": 5.0}, "the_electrodes": {"crystal": "CsCl-type RuAl", "face": "RuAl(110)", "r²SCAN+rVV10_bulk_a_b_c_A": [2.981, 2.981, 2.981], "principal_strains_to_fit_the_film_percent": [3.0, 1.1], "atomic_planes": 5, "atoms_in_its_first_plane": {"Al": 6, "Ru": 6}}, "against_the_polar_film": {"about": "Both capacitors have the same atoms and the polar bulk's lattice in the plane, and each has its own lowest interfaces.", "this_film": "It stays monoclinic.", "the_polar_film": "It stays polar, with 109% of the bulk's polarisation across its middle.", "energy_over_the_polar_capacitor_meV_per_formula_unit": {"r²SCAN+rVV10": -36.0, "PBEsol": -49.0, "LDA": -36.0, "RPBE": -93.0, "the_methods_agree_in_sign": "yes", "PBEsol_on_a_finer_k-mesh": -49.0, "r²SCAN+rVV10_with_spin": -37.0}, "the_same_for_the_bulk_crystals_in_that_plane_meV_per_formula_unit": {"r²SCAN+rVV10": -40.0, "PBEsol": -53.0, "LDA": -45.0, "RPBE": -77.0}, "what_the_two_interfaces_and_the_field_add_to_that_difference_J_per_m2": {"r²SCAN+rVV10": 0.03, "PBEsol": 0.04, "LDA": 0.09, "RPBE": -0.16}}, "the_film": {"outcome": "It stays monoclinic.", "between_the_outermost_cation_planes_A": 18.12, "barriers_at_the_bottom_and_top_eV": {"HSE06's edges on r²SCAN+rVV10's line-up": {"for_electrons": [1.92, 1.98], "for_holes": [3.84, 3.78]}, "r²SCAN+rVV10": {"for_electrons": [1.52, 1.58], "for_holes": [3.12, 3.05]}, "PBEsol": {"for_electrons": [1.26, 1.31], "for_holes": [2.8, 2.75]}, "LDA": {"for_electrons": [1.18, 1.22], "for_holes": [2.8, 2.76]}, "RPBE": {"for_electrons": [1.39, 1.44], "for_holes": [2.85, 2.8]}, "TASK": {"for_electrons": [1.94, 2.03], "for_holes": [3.55, 3.46]}, "PBEsol_on_a_finer_k-mesh": {"for_electrons": [1.27, 1.31], "for_holes": [2.79, 2.75]}, "r²SCAN+rVV10_with_spin": {"for_electrons": [1.52, 1.58], "for_holes": [3.11, 3.05]}}, "upward_field_in_the_film_MV_per_cm": {"r²SCAN+rVV10": 0.3, "PBEsol": 0.3, "LDA": 0.3, "RPBE": 0.3, "TASK": 0.5}, "r²SCAN+rVV10_in_the_middle": {"upward_polarisation_of_its_structure_at_no_field_uC_per_cm2": 0.5, "upward_displacement_field_uC_per_cm2": 0.6, "strain_across_the_film_percent": 0.2}, "r²SCAN+rVV10_cation_planes_from_the_bottom": {"height_A": [0.0, 2.58, 5.17, 7.76, 10.35, 12.94, 15.54, 18.12], "cations'_offset_above_their_layer's_anions_A": [null, 0.0, 0.0, 0.0, 0.0, 0.0, 0.0, null], "that_offset_in_the_bulk_A": [0.0, 0.0, 0.0, 0.0, 0.0, 0.0, 0.0, 0.0], "states_at_the_Fermi_level_per_eV_and_cation": [0.074, 0.0035, 0.00022, 1.2e-05, 1.4e-05, 0.0002, 0.0031, 0.067], "cations'_mean_Bader_charge_e": [2.44, 2.64, 2.64, 2.64, 2.64, 2.64, 2.64, 2.44]}, "r²SCAN+rVV10_interfaces": {"bottom": {"outermost_cations_to_the_electrode's_first_plane_A": 2.65, "that_plane's_buckling_A": 0.43, "outermost_non-metals'_heights_beyond_those_cations_A": {"O": [0.39, 0.48, 0.55, 1.15, 1.16, 1.28]}, "contacts_from_the_film_to_the_electrode": [{"pair": "O–Al", "per_nm2": 5.1, "shortest_and_mean_A": [1.81, 1.87]}, {"pair": "O–Ru", "per_nm2": 7.6, "shortest_and_mean_A": [2.18, 2.26]}, {"pair": "Hf–Ru", "per_nm2": 14.0, "shortest_and_mean_A": [2.65, 3.15]}, {"pair": "Hf–Al", "per_nm2": 10.2, "shortest_and_mean_A": [2.87, 3.17]}], "Bader_charge_of_the_electrode's_nearer_half_e_per_nm2": 1.75, "outermost_non-metals'_mean_Bader_charges_e": {"O": -1.36}, "search": "PET-MAD relaxed 192 structures, and DFT tried 4. In J/m² over the chosen one they had 0.00, 0.02, 0.06, 0.05 in r²SCAN+rVV10, roughly, and 0.00, 0.01, 0.03, 0.05 on PET-MAD."}, "top": {"outermost_cations_to_the_electrode's_first_plane_A": 2.66, "that_plane's_buckling_A": 0.52, "outermost_non-metals'_heights_beyond_those_cations_A": {"O": [0.41, 0.49, 0.62, 1.12, 1.15, 1.2]}, "contacts_from_the_film_to_the_electrode": [{"pair": "O–Al", "per_nm2": 5.1, "shortest_and_mean_A": [1.85, 1.88]}, {"pair": "O–Ru", "per_nm2": 6.4, "shortest_and_mean_A": [2.12, 2.18]}, {"pair": "Hf–Ru", "per_nm2": 14.0, "shortest_and_mean_A": [2.79, 3.18]}, {"pair": "Hf–Al", "per_nm2": 12.7, "shortest_and_mean_A": [2.89, 3.25]}], "Bader_charge_of_the_electrode's_nearer_half_e_per_nm2": 1.79, "outermost_non-metals'_mean_Bader_charges_e": {"O": -1.34}, "search": "PET-MAD relaxed 192 structures, and DFT tried 4. In J/m² over the chosen one they had 0.00, 0.00, 0.06, 0.02 in r²SCAN+rVV10, roughly, and -0.01, 0.00, 0.02, 0.03 on PET-MAD."}}, "r²SCAN+rVV10_structure": {"formula": "O96Hf48Al30Ru30", "cell_A": [[5.221, 0.0, 0.0], [0.0, 15.035, 0.0], [0.112, -4.879, 31.693]], "only_these_atoms_are_printed": "those from 0.7 Å inside the outermost cations' planes to 3.7 Å outside", "atoms_x_y_z_A": "Al 2.50 3.56 -2.87; Al 0.81 1.01 -2.81; Al 4.45 5.97 -2.76; Al 1.02 8.49 -2.72; Ru 1.60 13.47 -2.71; Al 2.83 10.92 -2.69; Ru 0.12 11.13 -2.69; Ru 3.44 1.02 -2.57; Ru 3.60 8.59 -2.54; Ru 5.11 3.44 -2.51; Al 4.23 13.62 -2.49; Ru 1.76 6.09 -2.44; O 1.78 11.51 -1.28; O 3.60 5.89 -1.16; O 1.63 1.28 -1.15; O 4.34 13.47 -0.55; O 4.30 8.50 -0.48; O 4.57 3.30 -0.39; Hf 0.15 10.16 -0.22; Hf 0.16 5.13 -0.16; Hf 0.15 0.18 -0.14; Hf 2.79 7.33 0.13; Hf 2.82 2.40 0.14; Hf 2.76 12.48 0.25; O 1.69 9.06 0.42; O 1.81 4.09 0.46; O 1.62 14.07 0.54; O 3.57 10.89 17.58; O 3.54 0.78 17.62; O 3.34 5.80 17.67; Hf 2.41 12.53 17.86; Hf 2.29 7.46 17.98; Hf 2.48 2.42 18.08; Hf 5.09 14.65 18.24; Hf 4.98 9.71 18.26; Hf 4.89 4.72 18.32; O 0.60 6.49 18.53; O 0.93 1.30 18.61; O 1.06 11.21 18.74; O 3.61 8.46 19.25; O 3.82 13.27 19.28; O 1.41 13.64 19.33; Ru 3.62 3.65 20.56; Al 1.21 11.12 20.58; Ru 0.39 6.10 20.64; Ru 1.70 1.23 20.69; Al 2.64 13.80 20.72; Ru 1.95 8.67 20.74; Al 4.61 8.40 20.80; Al 1.02 3.66 20.88; Al 4.31 1.24 20.88; Ru 5.20 13.73 20.88; Al 2.95 6.06 20.93; Ru 3.86 11.09 21.08"}}, "run_times": ["r²SCAN+rVV10 relaxation of the film's bulk crystal in VASP, 2 runs (12 atoms): 678 to 857 s each on 32 vCPUs (AMD EPYC).", "r²SCAN+rVV10, PBEsol, LDA, RPBE, TASK band edges of the film's bulk crystal in VASP, 2 runs (12 atoms): 100 to 106 s each on 32 vCPUs (AMD EPYC).", "HSE06 band edges of the film's bulk crystal in VASP, 2 runs (12 atoms): 1,671 to 2,133 s each on 32 vCPUs (AMD EPYC).", "r²SCAN+rVV10 Berry phases and PBEsol optical permittivity of the film's bulk crystal in VASP (12 atoms): 1,045 s on 32 vCPUs (AMD EPYC).", "r²SCAN+rVV10 relaxation of an electrode's bulk crystal in VASP (2 atoms): 301 s on 16 vCPUs (AMD EPYC).", "search for an interface's structure with the learned potential PET-MAD, 4 runs (132 atoms): 588 to 710 s each on 32 vCPUs (AMD EPYC).", "first relaxation of a capacitor with the learned potential PET-MAD, 16 runs (168 to 204 atoms): 14 to 32 s each on 8 vCPUs (AMD EPYC).", "r²SCAN+rVV10 relaxation of a capacitor in VASP, with steps from PET-MAD, 16 runs (168 to 204 atoms): 1,307 to 5,479 s each on 32 vCPUs (AMD EPYC, Intel Xeon).", "r²SCAN+rVV10 single point of a capacitor in VASP, with Bader charges by critic2, 2 runs (204 atoms): 1,072 to 1,371 s each on 32 vCPUs (AMD EPYC).", "PBEsol, LDA, RPBE single points of a capacitor in VASP, 2 runs (204 atoms): 1,009 to 1,698 s each on 32 vCPUs (Intel Xeon).", "PBEsol single point of a capacitor in VASP, 2 runs (204 atoms): 1,514 to 1,713 s each on 32 vCPUs (AMD EPYC).", "r²SCAN+rVV10 single point of a capacitor with spin in VASP, 2 runs (204 atoms): 2,766 to 3,586 s each on 32 vCPUs (AMD EPYC, Intel Xeon).", "TASK single point of a capacitor in VASP, 2 runs (204 atoms): 1,740 to 1,754 s each on 32 vCPUs (AMD EPYC).", "r²SCAN+rVV10 band edges and Berry phase of a crystal that repeats the film's middle in VASP, 2 runs (12 atoms): 80 to 92 s each on 32 vCPUs (AMD EPYC).", "tighter r²SCAN+rVV10 single point of a capacitor with spin in VASP (204 atoms): 3,529 s on 32 vCPUs (Intel Xeon)."]}